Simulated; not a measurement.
{"film": "amorphous In₂O₃", "defect": "an oxygen vacancy", "series": "Oxygen vacancies in amorphous In₂O₃, from site to site", "method": "Plane-wave PAW DFT in our DFT code, at the one k-point (¼, ¼, ¼) and at the film's own fixed lattice. r²SCAN found the structures, with the middle of a smooth cutoff at 330 eV in the searches and then at 540 eV. HSE06, DD-PBE0 and HISS are single points at those structures, at 510 eV. DD-PBE0 has 1/ε∞ = 0.243 of exact exchange, by the film's calculated ε∞, and HISS is a double range-separated hybrid. An even number of electrons was relaxed without spin, and then tested for a lower magnetic state in r²SCAN, but in the hybrids only at saddles with a narrow gap. \"HSE06, relaxed\" is no single point, but has each structure converged again in HSE06. At each charge DFT relaxed starting structures about the site, and for a full shell that stayed there a learned potential proposed more. The lowest form at the site was taken, which needn't be the lowest in the cell. Where hops were searched, it then settled, step by step, into any lower minimum that it reaches with its electrons kept, either over less than 0.2 eV or, if that minimum is no hop away, by a way no higher than its lowest hop. Values are for the settled form unless they say otherwise. A vacancy lies at that O site of the perfect film which is left over when all O are matched to those by the least movement, so it can move while trapped electrons stay on some of the same metals. An ionised one often settles at another site, and its main level then includes that move. Annealing, which wasn't done, would let an ionised one find lower sites and the glass close up further about it, and so raise its levels. A hop moves an O or H by over 1.5 Å to another site, or changes what an H is bonded to. It keeps any trapped electrons at every minimum and saddle on its way, and in r²SCAN has a barrier back of at least 0.15 eV. Its barrier is r²SCAN's highest saddle over the start, with no zero-point energy or correction for images. Where it has several, those within 0.1 eV of that one were tested too, and some lower ones, as where its prefactor is large. Its rate adds the waiting time over any of them that lengthens the wait by a quarter or more in some method. An untested one may still be the slowest. A rate is along that one way, and counts no time in any minimum but the start. A hop's end may fall further. A single hop may be undone, so these aren't the activation energies of diffusion. Climbing-image nudged elastic bands (NEBs) ran towards the likeliest neighbouring minima. A saddle was sought at each hump, and any that converged was relaxed down both sides, until saddles, or NEBs with no hump, joined the two ends, or a few rounds had run. The lowest hops found are given, with each sort of end in turn. Rates are from harmonic transition-state theory with quantum modes and no thermal expansion, times Skodje and Truhlar's tunnelling factor for a parabolic barrier. A prefactor is one saddle's rate divided by exp(−barrier/kT), so it includes the zero-point energy, which the barrier leaves out. Every method's rate has r²SCAN's prefactor, in which any other mode within 15 cm⁻¹ of zero counts as 15. The modes are the whole cell's, at the lower cutoff. Structures and charges are r²SCAN's. In, Ga and Zn count as bonded to O within 2.65, 2.35 and 2.5 Å, and to H within 2.45, 2.2 and 2.25. A bond to O is broken or made if it passes that by 0.15 Å on both sides. Coordinates are in Å from the O, the vacant site, the H or the middle of two H.", "film's_making": "The film is modelled by 7 cubic, periodic and stoichiometric cells of 180 atoms, with no surface and no hydrogen of their own. A learned potential cooled each from a melt, at 30 K/ps from 1,900 to 700 K, at no pressure. Most compositions were cooled more slowly, but those like this one then tend to crystallise. 5 more of this film's cells were dropped for beginning to crystallise. r²SCAN relaxed the cells to zero pressure, though a cube keeps a shear stress of about 1 GPa, and aged them: it put a vacancy (neutral, and +2) or a proton at each O, or a hydride beside each metal atom, relaxed, undid that and relaxed again, and kept any form that was over 0.04 eV lower with no O–O or metal–metal bond. A wider search can still find lower ones. A sputtered or ALD film isn't made so, and its structure may differ.", "known_errors": "At 34 sites r²SCAN's search was repeated with twice the effort and another seed. Of their 50 lowest barriers, 37 stayed within 0.05 eV. The rest moved by a median of 24%, and three several-fold, mostly as the defect began in another form. At the full cutoff and with opposite finite differences, 12 hops' r²SCAN prefactors moved by 0.08 of a decade (root mean square; 20%), but the harmonic approximation itself wasn't tested. Converged again in cells eight times as large, in r²SCAN at the lower cutoff, 61 barriers moved by 0.10 eV (root mean square; 12% of their mean), and most where the defect rearranges the film widely. Nine more had saddles whose filled level lay over r²SCAN's conduction edge or within 0.3 eV of it, and at least four of those ionised. Even with their electrons kept at the defect, the nine fell by 25% on average (17% in HSE06 at those structures), and two by over 75%. At the same structures, 31 r²SCAN barriers differed in VASP by 0.05 eV (root mean square; 6%). Against the RPA at the same structures, 36 barriers of defects with H were on average 12% lower in r²SCAN, and 7 to 8% in HSE06 and DD-PBE0, while HISS's scattered by 12%. For 24 of bare vacancies, the root mean square difference was 5% in HSE06 and DD-PBE0, 10% in r²SCAN and 14% in HISS. ", "lab_check": "We found no measured barrier or rate that is known to be this defect's, so these values are unchecked. Models of films' anneals and transistors' drift that were built on like calculations have missed their tests against measurements.", "cell": {"atoms": "In72 O108", "side_Å": 13.46, "film's_density_g/cm³": 6.77}, "site": "cell 1, site 159 (In3), an O that was chosen at random, apart from its cell's others", "charges": [{"charge": "+2", "start": {"vacant_O_site_in_the_perfect_film,_which_isn't_the_chosen_one": {"its_metals_(and_how_many_O_each_has)": "In at 2.15 Å (6 O), In at 2.15 Å (5 O), In at 2.22 Å (6 O), In at 2.60 Å (5 O)", "Bader_charge_e": -1.29, "electron's_potential_energy_over_the_mean_at_O_eV": 0.44}}, "search": "19 relaxations at neighbouring places, 47 NEBs and 52 saddles", "hops": [{"hop": "the vacancy moves", "saddles_on_the_way": 1, "film's_change": {"furthest_move": "O by 2.72 Å", "move_over_0.5_Å": "7 O and 2 In", "bonds_broken": "6 In–O", "bonds_made": "5 In–O"}, "saddle": {"its_unstable_mode_moves_most": "O", "moving_O's_metals": "In at 2.08 Å (5 O), In at 2.12 Å (5 O), In at 2.30 Å (5 O)", "atoms_within_3.5_Å_of_the_moving_O_xyz": "O 0.00 0.00 0.00; In -1.68 0.76 0.96; In -0.56 -2.04 0.02; In 1.25 1.93 0.04; O -0.66 2.63 0.71; O -2.30 -1.13 1.41; O 2.74 -1.01 -0.87; O 1.62 1.62 -2.02; In -0.09 0.82 -2.98; O 2.28 1.39 1.72; O -2.21 -2.09 -1.27; In 1.94 -0.42 2.67; O 0.36 -3.07 -1.53; O -1.08 2.45 -2.24", "imaginary_wavenumber_cm⁻¹": 75}, "end": {"metals_about_the_emptied_site": "In4"}, "end_over_the_start_eV": {"r²SCAN": -0.22, "HSE06": -0.24, "DD-PBE0": -0.24, "HISS": -0.23, "HSE06, relaxed": -0.23}, "barrier_eV": {"HISS": 0.5}, "barrier's_range_across_methods": {"eV": 0.11, "percent_of_their_mean": 21}, "zero-point_change_eV": 0.01, "rates": {"100 °C": {"prefactor_THz": 20.0, "log10_of_the_rate_per_second": {"r²SCAN": 5.0, "HSE06": 6.0, "DD-PBE0": 5.9, "HISS": 6.5, "HSE06, relaxed": 6.0}, "range_in_decades": 1.5}, "250 °C": {"prefactor_THz": 22.0, "log10_of_the_rate_per_second": {"r²SCAN": 7.4, "HSE06": 8.1, "DD-PBE0": 8.0, "HISS": 8.5, "HSE06, relaxed": 8.2}, "range_in_decades": 1.1}, "400 °C": {"prefactor_THz": 23.0, "log10_of_the_rate_per_second": {"r²SCAN": 8.7, "HSE06": 9.3, "DD-PBE0": 9.2, "HISS": 9.6, "HSE06, relaxed": 9.3}, "range_in_decades": 0.9}}}, {"hop": "the vacancy moves", "saddles_on_the_way": 1, "film's_change": {"furthest_move": "O by 1.73 Å", "move_over_0.5_Å": "3 O and 1 In", "bonds_broken": "4 In–O", "bonds_made": "5 In–O"}, "saddle": {"its_unstable_mode_moves_most": "O", "moving_O's_metals": "In at 1.99 Å (4 O), In at 1.99 Å (5 O)", "atoms_within_3.5_Å_of_the_moving_O_xyz": "O 0.00 0.00 0.00; In 0.52 -1.61 1.05; In 0.10 1.18 -1.60; O -2.02 1.55 -1.16; In -2.94 -0.30 -0.89; O 1.44 -0.74 2.64; O -3.05 0.34 1.32; O -1.17 -2.19 2.25; O 2.37 1.25 -2.08; In 3.17 1.25 0.01", "imaginary_wavenumber_cm⁻¹": 131}, "end": {"metals_about_the_emptied_site": "In3"}, "end_over_the_start_eV": {"r²SCAN": 0.46, "HSE06": 0.48, "DD-PBE0": 0.48, "HISS": 0.51, "HSE06, relaxed": 0.44}, "barrier_eV": {"r²SCAN": 0.74, "HSE06": 0.76, "DD-PBE0": 0.76, "HISS": 0.81, "HSE06, relaxed": 0.75}, "barrier's_range_across_methods": {"eV": 0.07, "percent_of_their_mean": 9}, "zero-point_change_eV": -0.02, "rates": {"100 °C": {"prefactor_THz": 59.0, "log10_of_the_rate_per_second": {"r²SCAN": 3.8, "HSE06": 3.5, "DD-PBE0": 3.5, "HISS": 2.9, "HSE06, relaxed": 3.6}, "range_in_decades": 0.9}, "250 °C": {"prefactor_THz": 59.0, "log10_of_the_rate_per_second": {"r²SCAN": 6.7, "HSE06": 6.5, "DD-PBE0": 6.4, "HISS": 6.0, "HSE06, relaxed": 6.5}, "range_in_decades": 0.6}, "400 °C": {"prefactor_THz": 59.0, "log10_of_the_rate_per_second": {"r²SCAN": 8.2, "HSE06": 8.1, "DD-PBE0": 8.1, "HISS": 7.7, "HSE06, relaxed": 8.1}, "range_in_decades": 0.5}}}, {"hop": "the vacancy moves", "saddles_on_the_way": 2, "film's_change": {"furthest_move": "O by 2.45 Å", "move_over_0.5_Å": "12 O and 2 In", "bonds_broken": "8 In–O", "bonds_made": "10 In–O"}, "saddle": {"its_unstable_mode_moves_most": "O", "moving_O's_metals": "In at 2.03 Å (5 O), In at 2.17 Å (6 O), In at 2.22 Å (5 O)", "atoms_within_3.5_Å_of_the_moving_O_xyz": "O 0.00 0.00 0.00; In -0.94 -0.50 -1.72; In -1.52 -0.43 1.49; In 1.65 1.08 1.03; O 0.17 0.53 2.54; O -2.58 0.34 -0.25; O 2.72 -0.64 0.61; In -1.90 2.24 -0.90; O -0.49 -2.06 2.57; O -1.35 1.36 -2.76; O 0.18 -1.50 -3.14", "imaginary_wavenumber_cm⁻¹": 57}, "end": {"metals_about_the_emptied_site": "In3"}, "end_over_the_start_eV": {"r²SCAN": 0.68, "HSE06": 0.92, "DD-PBE0": 0.9, "HISS": 1.22, "HSE06, relaxed": 0.94}, "barrier_eV": {"r²SCAN": 1.17, "HSE06": 1.22, "DD-PBE0": 1.22, "HISS": 1.32, "HSE06, relaxed": 1.24}, "barrier's_range_across_methods": {"eV": 0.14, "percent_of_their_mean": 12}, "zero-point_change_eV": -0.02, "rates": {"100 °C": {"prefactor_THz": 140.0, "log10_of_the_rate_per_second": {"r²SCAN": -1.7, "HSE06": -2.4, "DD-PBE0": -2.3, "HISS": -3.6, "HSE06, relaxed": -2.5}, "range_in_decades": 1.9}, "250 °C": {"prefactor_THz": 150.0, "log10_of_the_rate_per_second": {"r²SCAN": 2.9, "HSE06": 2.4, "DD-PBE0": 2.4, "HISS": 1.5, "HSE06, relaxed": 2.3}, "range_in_decades": 1.4}, "400 °C": {"prefactor_THz": 150.0, "log10_of_the_rate_per_second": {"r²SCAN": 5.4, "HSE06": 5.0, "DD-PBE0": 5.0, "HISS": 4.3, "HSE06, relaxed": 4.9}, "range_in_decades": 1.1}}}]}, {"charge": "0", "start": {"vacant_O_site_in_the_perfect_film": {"its_metals_(and_how_many_O_each_has)": "In at 2.02 Å (5 O), In at 2.10 Å (6 O), In at 2.16 Å (5 O)", "Bader_charge_e": -1.25, "electron's_potential_energy_over_the_mean_at_O_eV": 0.13}, "trapped_electrons": {"of_the_highest_filled_level": "In with 4 O has 26% (and gains 0.75 e), In with 5 O has 8% (and gains 0.25 e)", "closest_of_those_metals": "In–In at 3.09 Å, against 3.37 in the perfect film"}}, "search": "13 relaxations at neighbouring places, 10 NEBs and 10 saddles", "ionising": "It can give electrons to the conduction band. In r²SCAN the lowest such way found has its top 0.13 eV over the start. That is only an upper bound, and has no rate, since the band lies well over its true edge at this k-point.", "hops": "None with a converged saddle and its electrons trapped all the way was found within about 3.5 eV, which doesn't show that there is none."}], "note_on_the_runs": "A run of rough relaxations has up to four, with the time of all and the steps of the longest.", "run_times": ["rough r²SCAN relaxations of a search, in our DFT code, 10 runs (179 atoms): 12 to 31 s each on one H200.", "rough r²SCAN bands, with their saddles and descents, in our DFT code, 57 runs (179 atoms): 13 to 94 s each on one H200.", "r²SCAN saddle search and single point, in our DFT code, 4 runs (179 atoms): 13 to 23 s each on one H200.", "single points in HSE06, DD-PBE0, HISS, with the search for lower states, in our DFT code, 6 runs (179 atoms): 37 to 60 s each on one H200.", "HSE06 saddle search and single point, in our DFT code, 3 runs (179 atoms): 31 to 36 s each on one H200.", "r²SCAN relaxation and single point, in our DFT code, 3 runs (179 atoms): 12 to 16 s each on one H200.", "HSE06 relaxation and single point, in our DFT code, 3 runs (179 atoms): 20 to 24 s each on one H200.", "the whole cell's rough r²SCAN force constants, by finite differences, in our DFT code, 4 runs (179 atoms): 194 to 215 s each on one H200."]}